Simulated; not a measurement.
{"material": "P6/mmm NbAu₂(10-11) on R-3m B(11-20)", "family": "metals on semiconductors and insulators", "design": {"substrate": "B", "film": "NbAu2", "fit": 1}, "method": "One abrupt interface between two stoichiometric slabs in vacuum, at 0 K, with the film strained to the substrate. Indices are on the axes of each space group's standard setting. Each crystal was relaxed beforehand in r²SCAN+rVV10 in VASP. The learned potential PET-MAD ranked its faces and endings, and with D3 chose the arrangement, and but for magnetic metals and some other magnets set the film's thinning and inner displacements and each slab's far face, which DFT holds as they are. r²SCAN+rVV10 in our DFT code (PAW, 480 eV, dipole correction) relaxed up to 6 Å on each side of the interface, and the same atoms of each slab alone, for up to three pairs of endings. The values are those of the pair with the highest work of separation less the cost of its two cuts, which is the potential's less what the bare slabs gain in DFT. Band edges are those of the unstrained bulk crystals in HSE06, plus any spin–orbit shift from r²SCAN in VASP, lined up by the atoms' potentials in each slab's middle, and followed to the interface along any field there.", "check_against_measurements": {"summary": "The barriers were compared with published measurements on 249 pairs, whatever face was measured and with a pair's two barriers related by its measured gap, and were 0.45 eV off for electrons and 0.53 for holes (root mean square), with the largest misses on wide gaps. Their differences between two substrates under one metal beat predicting none, though for electrons only narrowly without the gaps of over 5 eV, but those between two metals on one substrate didn't: they were 0.44 eV off against 0.38, though 70% of those measured at 0.2 eV or more had the right sign. The works were compared with those of 62 pairs, mostly from liquid drops on ceramics or glass and then raised by 28% (the median by which the solid metals' calculated surface energies exceed their liquids' measured surface tensions), and were 0.76 J/m² too high on average, most of all on nitrides, SiC and diamond, and their differences were worse than predicting none (1.04 against 0.54 J/m²). The dipole is unchecked. Where two metals' barriers were calculated to differ by 0.65 eV or more, the measured difference was typically a third of that, so a ranking of metals is the calculation's, and may not hold in real contacts. The 25 electron barriers that were calculated at 0.6 eV or less, with 1.5 eV or more for holes, were 0.5 eV too low on average. About a fifth of the library was added after this comparison: most of its magnets, ordered alloys and semimetals, every crystal of over 24 atoms, and those with Pr, Nd or a noble gas. Eleven electron barriers with those metals, seven of them Cr's, were then 0.77 eV off, or 0.43 without Cr on BN, which was 2.2 eV too low. Three more were stopped unfinished.", "properties": {"electron barrier": {"bar": "missed, with an error in a change of substrate of 0.63 eV, against a bar of 0.40 and 1.31 for predicting no change", "least_change_taken_as_resolved": "0.65 eV"}, "hole barrier": {"bar": "missed, with an error in a change of substrate of 0.80 eV, against a bar of 0.40 and 1.71 for predicting no change", "least_change_taken_as_resolved": "0.8 eV"}}, "failed": {"a barrier's change between two metals on one substrate": "an error of 0.44 eV, against a bar of 0.40 and 0.38 for predicting no change", "work of separation": "an error in a change of 1.04 J/m², against a bar of 0.45 and 0.54 for predicting no change"}}, "known_limit": "Against measurements of liquid metals on crystals with a gap, this method's works of separation did worse than predicting no change. They are those of ideal, clean faces, and can be many times the measured ones, above all on diamond, SiC and nitrides. Our DFT code often warns that a k-mesh, which is shifted off Γ, lacks the crystal's symmetry. For 107 bulk crystals with that warning, the HSE06 gaps were within 0.1 eV of VASP's. Its effect on the slabs is untested.", "warnings": ["Nothing tests how far the two crystals would react in time, or whether this interface could be grown. Other faces, endings or oxygen contents can give very different values."], "caution": "Some of these results are doubtful; see the notes after them.", "substrate": {"formula": "B", "space_group": "R-3m", "lattice_lengths_A": [4.896, 4.896, 12.508], "face": "(11-20)", "cells_in_the_ending": 1, "outer_planes_before_relaxing": "B₂, B₂ at 0.6 Å, B₄ at 1.4 Å, B₄ at 2.4 Å (the cut goes through a plane of B₄, and leaves it partly filled, with B₂)", "hse06_gap_eV": 2.05, "r2scan_rvv10_gap_without_spin_orbit_coupling_eV": 1.59, "spin_orbit_coupling_included": false, "bare_ionisation_energy_eV": 4.12, "bare_electron_affinity_eV": 2.07}, "film": {"formula": "NbAu2", "space_group": "P6/mmm", "lattice_lengths_A": [4.65, 4.65, 2.733], "face": "(10-11)", "cells_in_the_ending": 1, "outer_planes_before_relaxing": "Au, Nb at 0.4 Å, Au at 0.8 Å, Au at 2.3 Å", "on_the_relaxed_bare_face": "each element's outermost atom lies at a depth of 0.0 Å for Au and 0.5 Å for Nb", "note": "The lattice lengths are the unstrained crystal's, and the bare levels the strained film's.", "bare_work_function_eV": 4.71}, "fit": "3 cells of NbAu₂(10-11) on 2 of B(11-20), with [01-1-1] along [1-100], in 70.7 Å² and 222 atoms; the film is strained by +4.5% and −0.4% in the plane and −2.0% along its normal", "values": {"electron_barrier_eV": 2.14, "hole_barrier_eV": -0.09, "work_of_separation_J_per_m2": 2.9, "shortest_distance_across_A": 2.12, "interface_dipole_eV": 0.5}, "standard_errors": {"electron_barrier_eV": 0.2, "hole_barrier_eV": 0.2, "interface_dipole_eV": 0.2}, "definitions": {"electron_barrier_eV": "The substrate's conduction edge less the Fermi level.", "hole_barrier_eV": "The Fermi level less the substrate's valence edge.", "work_of_separation_J_per_m2": "The energy to part the interface into two relaxed slabs, with the film still strained.", "shortest_distance_across_A": "The shortest distance between an atom of the substrate and one of the film.", "interface_dipole_eV": "How far joining raises the film's levels against the substrate's, from where a common vacuum level puts them.", "standard_errors": "Rough allowances for tied endings, a field in a slab, charge in r²SCAN's bands or a semimetal's gap on the k-mesh. They aren't statistical, and leave out the method's own error."}, "search": ["the learned potential PET-MAD, with D3's dispersion, relaxed 32 placings, and has a work of separation of 3.45 J/m² for this one", "B ends, before relaxing and in one cell of its face, in B₂, B₂ at 0.6 Å, B₄ at 1.4 Å, B₄ at 2.4 Å (the cut goes through a plane of B₄, and leaves it partly filled, with B₂)", "NbAu₂ ends, before relaxing and in one cell of its face, in Au, Nb at 0.4 Å, Au at 0.8 Å, Au at 2.3 Å"], "other_endings": [], "bonding": "shortest distance across 2.12 Å (Nb–B, the film's atom first); contacts within 1.17 times their covalent radii and 0.7 Å of both atoms' shortest: Nb–B 11.3 per nm² at 2.12–2.55 Å, Au–B 11.3 per nm² at 2.17–2.57 Å", "structure": {"cell_A": [[-4.759, 7.019, 0.0], [-5.316, -7.019, 0.0], [0.0, 0.0, 43.2]], "symbols": "B B B B B B B B B B B B B B B B B B B B B B B B B B B B B B B B B B B B B B B B B B B B B B B B B B B B B B B B B B B B B B B B B B B B B B B B B B B B B B B B B B B B B B B B B B B B B B B B B B B B B B B B B B B B B B B B B B B B B B B B B B B B B B B B B B B B B B B B B B B B B B B B B B B B B B B B B B B B B B B B B B B B B B B B Au Nb Au Au Nb Au Au Nb Au Au Nb Au Au Nb Au Au Nb Au Au Nb Au Au Nb Au Au Nb Au Au Nb Au Au Nb Au Au Nb Au Au Nb Au Au Nb Au Au Nb Au Au Nb Au Au Nb Au Au Nb Au", "substrate_atoms": 168, "positions_from_the_learned_potential_A": [[-4.2, 3.04, 6.57], [-5.87, -3.05, 6.56], [-5.87, -4.61, 7.09], [-4.21, 4.59, 7.09], [-3.18, 3.44, 7.88], [-6.89, -3.45, 7.88], [-5.95, -1.85, 7.91], [-4.12, 1.84, 7.92], [-4.07, 4.7, 8.77], [-6.0, -4.71, 8.76], [-6.8, -0.57, 8.76], [-3.27, 0.56, 8.76], [-5.91, -3.0, 9.31], [-4.16, 2.99, 9.31], [-8.39, -1.13, 9.37], [-1.68, 1.13, 9.38], [-5.87, -0.09, 10.27], [-4.2, 0.08, 10.26], [-3.18, 1.53, 10.26], [-6.9, -1.54, 10.26], [-1.67, 1.17, 11.13], [-8.41, -1.17, 11.13], [-4.18, 2.99, 11.26], [-5.9, -2.99, 11.26], [-3.24, 0.52, 11.7], [-6.84, -0.52, 11.7], [-6.02, -4.69, 11.83], [-4.06, 4.69, 11.83], [-3.21, 3.44, 12.7], [-6.87, -3.44, 12.7], [-5.86, -1.96, 12.7], [-4.21, 1.96, 12.7], [-4.06, 4.69, 13.57], [-6.02, -4.69, 13.57], [-6.84, -0.52, 13.71], [-3.24, 0.52, 13.71], [-5.9, -2.99, 14.15], [-4.18, 2.99, 14.15], [-8.4, -1.18, 14.28], [-1.68, 1.18, 14.28], [-5.87, -0.07, 15.15], [-4.21, 0.07, 15.15], [-3.2, 1.55, 15.15], [-6.87, -1.55, 15.15], [-1.68, 1.18, 16.02], [-8.4, -1.18, 16.02], [-4.18, 2.99, 16.16], [-5.9, -2.99, 16.16], [-3.24, 0.52, 16.59], [-6.84, -0.52, 16.59], [-6.02, -4.69, 16.73], [-4.06, 4.69, 16.73], [-3.21, 3.44, 17.6], [-6.87, -3.44, 17.6], [-5.86, -1.96, 17.6], [-4.21, 1.96, 17.6], [-4.06, 4.69, 18.47], [-6.02, -4.69, 18.47], [-6.84, -0.52, 18.6], [-3.24, 0.52, 18.6], [-5.91, -3.0, 19.03], [-4.17, 3.0, 19.03], [-8.41, -1.17, 19.17], [-1.66, 1.17, 19.19], [-5.87, -0.08, 20.02], [-4.2, 0.09, 20.04], [-3.17, 1.54, 20.04], [-6.9, -1.54, 20.03], [-1.68, 1.13, 20.96], [-8.38, -1.14, 20.92], [-4.18, 2.99, 20.98], [-5.91, -3.02, 20.96], [-3.28, 0.56, 21.54], [-6.8, -0.55, 21.51], [-5.99, -4.72, 21.63], [-4.04, 4.7, 21.59], [-3.22, 3.41, 22.41], [-6.87, -3.46, 22.39], [-5.95, -1.86, 22.31], [-4.17, 1.85, 22.37], [-4.14, 4.65, 23.33], [-5.83, -4.59, 23.43], [-6.13, -2.75, 23.74], [-4.19, 2.97, 23.79], [-4.48, -3.98, 6.57], [-5.59, 3.97, 6.56], [-5.59, 2.41, 7.09], [-4.48, -2.43, 7.09], [-3.46, -3.58, 7.88], [-6.61, 3.57, 7.88], [-5.67, 5.17, 7.91], [-4.4, -5.18, 7.92], [-4.35, -2.31, 8.77], [-5.72, 2.31, 8.76], [-1.77, -0.57, 8.76], [-8.31, 0.56, 8.76], [-5.63, 4.02, 9.31], [-4.44, -4.03, 9.31], [-3.35, -1.13, 9.37], [-6.72, 1.13, 9.38], [-0.84, -0.09, 10.27], [-9.23, 0.08, 10.26], [-8.21, 1.53, 10.26], [-1.86, -1.54, 10.26], [-6.7, 1.17, 11.13], [-3.37, -1.17, 11.13], [-4.46, -4.03, 11.26], [-5.62, 4.03, 11.26], [-8.28, 0.52, 11.7], [-1.8, -0.52, 11.7], [-5.74, 2.33, 11.83], [-4.33, -2.33, 11.83], [-3.49, -3.58, 12.7], [-6.59, 3.58, 12.7], [-5.58, 5.06, 12.7], [-4.49, -5.06, 12.7], [-4.33, -2.33, 13.57], [-5.74, 2.33, 13.57], [-1.8, -0.52, 13.71], [-8.28, 0.52, 13.71], [-5.62, 4.03, 14.15], [-4.46, -4.03, 14.15], [-3.36, -1.18, 14.28], [-6.71, 1.18, 14.28], [-0.83, -0.07, 15.15], [-9.25, 0.07, 15.15], [-8.24, 1.55, 15.15], [-1.84, -1.55, 15.15], [-6.71, 1.18, 16.02], [-3.36, -1.18, 16.02], [-4.46, -4.03, 16.16], [-5.62, 4.03, 16.16], [-8.28, 0.52, 16.59], [-1.8, -0.52, 16.59], [-5.74, 2.33, 16.73], [-4.33, -2.33, 16.73], [-3.49, -3.58, 17.6], [-6.59, 3.58, 17.6], [-5.58, 5.06, 17.6], [-4.49, -5.06, 17.6], [-4.33, -2.33, 18.47], [-5.74, 2.33, 18.47], [-1.8, -0.52, 18.6], [-8.28, 0.52, 18.6], [-5.63, 4.02, 19.03], [-4.45, -4.02, 19.03], [-3.37, -1.17, 19.18], [-6.7, 1.17, 19.16], [-0.84, -0.09, 20.04], [-9.24, 0.08, 20.03], [-8.21, 1.53, 20.02], [-1.86, -1.55, 20.04], [-6.72, 1.14, 20.91], [-3.36, -1.14, 20.94], [-4.46, -4.02, 20.94], [-5.6, 4.03, 20.99], [-8.29, 0.55, 21.5], [-1.77, -0.57, 21.54], [-5.73, 2.32, 21.57], [-4.38, -2.31, 21.57], [-3.47, -3.54, 22.29], [-6.58, 3.59, 22.39], [-5.63, 5.17, 22.38], [-4.39, -5.16, 22.32], [-4.4, -2.39, 23.35], [-5.73, 2.31, 23.33], [-5.66, 4.05, 23.79], [-4.08, -4.22, 23.69], [-4.72, 3.31, 36.64], [-7.93, -1.24, 36.1], [-6.3, -3.65, 36.12], [-3.08, 3.46, 34.43], [-6.36, -1.22, 34.11], [-4.16, 5.83, 33.74], [-6.74, -3.54, 32.22], [-4.48, 3.5, 31.87], [-7.76, -1.17, 31.49], [-5.11, -3.54, 30.02], [-2.9, 3.52, 29.7], [-6.16, -1.15, 29.25], [-8.42, -1.17, 27.73], [-6.66, -3.5, 27.62], [-4.35, 3.51, 27.09], [-6.54, -0.93, 25.56], [-4.62, 1.2, 25.21], [-7.92, -3.15, 25.09], [-5.09, -6.05, 36.64], [-2.98, -3.58, 36.1], [-6.11, 1.03, 36.12], [-8.21, 1.12, 34.43], [-6.17, 3.46, 34.11], [-4.53, -3.53, 33.74], [-6.56, 1.13, 32.22], [-4.85, -5.86, 31.87], [-2.82, -3.51, 31.49], [-4.93, 1.14, 30.02], [-8.01, 1.14, 29.64], [-5.92, 3.52, 29.31], [-3.44, -3.57, 27.89], [-6.31, 1.22, 27.39], [-4.61, -5.84, 26.83], [-6.65, 3.82, 25.71], [-4.79, 5.95, 25.18], [-7.44, 1.42, 24.68], [-4.9, -1.37, 36.64], [-2.8, 1.1, 36.1], [-1.17, -1.31, 36.12], [-3.27, -1.22, 34.43], [-1.23, 1.12, 34.11], [-4.34, 1.15, 33.74], [-1.61, -1.21, 32.22], [-4.67, -1.18, 31.87], [-2.63, 1.17, 31.49], [-4.74, 5.82, 30.02], [-3.06, -1.16, 29.68], [-0.92, 1.18, 29.22], [-3.14, 1.21, 27.7], [-1.4, -1.08, 27.46], [-4.35, -1.12, 27.15], [-1.49, 1.28, 25.12], [-4.93, -3.4, 25.46], [-3.13, -1.0, 24.57]], "relaxed_positions_A": [[-4.2, 3.04, 6.57], [-5.87, -3.05, 6.56], [-5.87, -4.61, 7.09], [-4.21, 4.59, 7.09], [-3.18, 3.44, 7.88], [-6.89, -3.45, 7.88], [-5.95, -1.85, 7.91], [-4.12, 1.84, 7.92], [-4.07, 4.7, 8.77], [-6.0, -4.71, 8.76], [-6.8, -0.57, 8.76], [-3.27, 0.56, 8.76], [-5.91, -3.0, 9.31], [-4.16, 2.99, 9.31], [-8.39, -1.13, 9.37], [-1.68, 1.13, 9.38], [-5.87, -0.09, 10.27], [-4.2, 0.08, 10.26], [-3.18, 1.53, 10.26], [-6.9, -1.54, 10.26], [-1.67, 1.17, 11.13], [-8.41, -1.17, 11.13], [-4.18, 2.99, 11.26], [-5.9, -2.99, 11.26], [-3.24, 0.52, 11.7], [-6.84, -0.52, 11.7], [-6.02, -4.69, 11.83], [-4.06, 4.69, 11.83], [-3.21, 3.44, 12.7], [-6.87, -3.44, 12.7], [-5.86, -1.96, 12.7], [-4.21, 1.96, 12.7], [-4.06, 4.69, 13.57], [-6.02, -4.69, 13.57], [-6.84, -0.52, 13.71], [-3.24, 0.52, 13.71], [-5.9, -2.99, 14.15], [-4.18, 2.99, 14.15], [-8.4, -1.18, 14.28], [-1.68, 1.18, 14.28], [-5.87, -0.07, 15.15], [-4.21, 0.07, 15.15], [-3.2, 1.55, 15.15], [-6.87, -1.55, 15.15], [-1.68, 1.18, 16.02], [-8.4, -1.18, 16.02], [-4.18, 2.99, 16.16], [-5.9, -2.99, 16.16], [-3.24, 0.52, 16.59], [-6.84, -0.52, 16.59], [-6.02, -4.69, 16.73], [-4.06, 4.69, 16.73], [-3.21, 3.44, 17.6], [-6.87, -3.44, 17.6], [-5.86, -1.96, 17.6], [-4.21, 1.96, 17.6], [-4.06, 4.69, 18.47], [-6.02, -4.69, 18.47], [-6.84, -0.52, 18.6], [-3.24, 0.52, 18.6], [-5.9, -2.99, 19.04], [-4.18, 2.99, 19.04], [-8.4, -1.18, 19.18], [-1.66, 1.18, 19.2], [-5.87, -0.07, 20.04], [-4.2, 0.08, 20.05], [-3.18, 1.54, 20.05], [-6.89, -1.53, 20.03], [-1.68, 1.14, 20.97], [-8.39, -1.15, 20.94], [-4.19, 2.98, 21.02], [-5.9, -3.01, 21.0], [-3.27, 0.56, 21.55], [-6.81, -0.55, 21.52], [-6.0, -4.73, 21.68], [-4.05, 4.7, 21.63], [-3.21, 3.42, 22.44], [-6.86, -3.44, 22.44], [-5.94, -1.84, 22.34], [-4.16, 1.84, 22.43], [-4.16, 4.66, 23.35], [-5.83, -4.61, 23.47], [-6.1, -2.74, 23.8], [-4.18, 3.0, 23.86], [-4.48, -3.98, 6.57], [-5.59, 3.97, 6.56], [-5.59, 2.41, 7.09], [-4.48, -2.43, 7.09], [-3.46, -3.58, 7.88], [-6.61, 3.57, 7.88], [-5.67, 5.17, 7.91], [-4.4, -5.18, 7.92], [-4.35, -2.31, 8.77], [-5.72, 2.31, 8.76], [-1.77, -0.57, 8.76], [-8.31, 0.56, 8.76], [-5.63, 4.02, 9.31], [-4.44, -4.03, 9.31], [-3.35, -1.13, 9.37], [-6.72, 1.13, 9.38], [-0.84, -0.09, 10.27], [-9.23, 0.08, 10.26], [-8.21, 1.53, 10.26], [-1.86, -1.54, 10.26], [-6.7, 1.17, 11.13], [-3.37, -1.17, 11.13], [-4.46, -4.03, 11.26], [-5.62, 4.03, 11.26], [-8.28, 0.52, 11.7], [-1.8, -0.52, 11.7], [-5.74, 2.33, 11.83], [-4.33, -2.33, 11.83], [-3.49, -3.58, 12.7], [-6.59, 3.58, 12.7], [-5.58, 5.06, 12.7], [-4.49, -5.06, 12.7], [-4.33, -2.33, 13.57], [-5.74, 2.33, 13.57], [-1.8, -0.52, 13.71], [-8.28, 0.52, 13.71], [-5.62, 4.03, 14.15], [-4.46, -4.03, 14.15], [-3.36, -1.18, 14.28], [-6.71, 1.18, 14.28], [-0.83, -0.07, 15.15], [-9.25, 0.07, 15.15], [-8.24, 1.55, 15.15], [-1.84, -1.55, 15.15], [-6.71, 1.18, 16.02], [-3.36, -1.18, 16.02], [-4.46, -4.03, 16.16], [-5.62, 4.03, 16.16], [-8.28, 0.52, 16.59], [-1.8, -0.52, 16.59], [-5.74, 2.33, 16.73], [-4.33, -2.33, 16.73], [-3.49, -3.58, 17.6], [-6.59, 3.58, 17.6], [-5.58, 5.06, 17.6], [-4.49, -5.06, 17.6], [-4.33, -2.33, 18.47], [-5.74, 2.33, 18.47], [-1.8, -0.52, 18.6], [-8.28, 0.52, 18.6], [-5.62, 4.03, 19.05], [-4.46, -4.03, 19.04], [-3.37, -1.18, 19.19], [-6.71, 1.18, 19.18], [-0.84, -0.08, 20.05], [-9.24, 0.07, 20.05], [-8.22, 1.53, 20.04], [-1.85, -1.54, 20.04], [-6.72, 1.15, 20.94], [-3.36, -1.14, 20.95], [-4.47, -4.02, 20.98], [-5.6, 4.02, 21.02], [-8.29, 0.54, 21.52], [-1.77, -0.57, 21.54], [-5.73, 2.31, 21.64], [-4.37, -2.3, 21.63], [-3.47, -3.54, 22.35], [-6.59, 3.61, 22.43], [-5.65, 5.18, 22.41], [-4.4, -5.16, 22.35], [-4.41, -2.32, 23.39], [-5.73, 2.33, 23.39], [-5.69, 4.06, 23.86], [-4.1, -4.24, 23.75], [-4.66, 3.32, 36.73], [-7.87, -1.23, 36.2], [-6.24, -3.65, 36.21], [-3.02, 3.46, 34.52], [-6.3, -1.22, 34.2], [-4.1, 5.83, 33.83], [-6.68, -3.54, 32.31], [-4.42, 3.51, 31.96], [-7.71, -1.16, 31.58], [-5.05, -3.53, 30.12], [-2.85, 3.51, 29.81], [-6.09, -1.14, 29.34], [-8.38, -1.17, 27.88], [-6.62, -3.48, 27.71], [-4.28, 3.52, 27.19], [-6.6, -0.98, 25.71], [-4.55, 1.19, 25.23], [-7.87, -3.28, 25.13], [-5.03, -6.04, 36.73], [-2.92, -3.57, 36.2], [-6.05, 1.03, 36.21], [-8.15, 1.12, 34.52], [-6.12, 3.46, 34.2], [-4.47, -3.52, 33.83], [-6.5, 1.14, 32.31], [-4.8, -5.85, 31.96], [-2.76, -3.5, 31.58], [-4.87, 1.15, 30.12], [-7.99, 1.15, 29.77], [-5.89, 3.53, 29.38], [-3.42, -3.57, 27.96], [-6.25, 1.21, 27.47], [-4.54, -5.86, 26.92], [-6.61, 3.79, 25.8], [-4.74, 5.85, 25.32], [-7.42, 1.4, 24.76], [-4.84, -1.36, 36.73], [-2.74, 1.11, 36.2], [-1.11, -1.31, 36.21], [-3.21, -1.22, 34.52], [-1.17, 1.12, 34.2], [-4.28, 1.15, 33.83], [-1.55, -1.2, 32.31], [-4.61, -1.17, 31.96], [-2.58, 1.18, 31.58], [-4.68, 5.83, 30.12], [-3.04, -1.15, 29.82], [-0.88, 1.19, 29.29], [-3.12, 1.2, 27.81], [-1.41, -1.11, 27.6], [-4.34, -1.12, 27.2], [-1.45, 1.18, 25.25], [-4.92, -3.41, 25.52], [-3.09, -1.02, 24.62]], "largest_force_eV_per_A": 0.07}, "notes_on_the_results": {"warnings": ["Alone, the slab of B has states deep in its gap, as a face that isn't fully reconstructed does. Its bare levels, the dipole and the work may therefore be far from a real surface's, and so may the line-up where the crystals hardly bond.", "The Fermi level has reached r²SCAN's own valence band, whose carriers hold it back, so the barriers are less sure. The edges are read just behind the relaxed atoms.", "A negative barrier's size isn't reliable, since the edges were corrected after the charge had settled, and the k-mesh misses the band's extremum. It means that there is little or no barrier, and that the other is about the gap."]}, "run_times": ["structure search with the learned potential PET-MAD and D3 (222 atoms): 443 s on 16 vCPUs (Intel Xeon).", "r²SCAN+rVV10 potentials and edges of a bulk crystal in our DFT code (12 atoms): 4 s on 16 vCPUs (AMD EPYC).", "HSE06 band edges of a bulk crystal in our DFT code (12 atoms): 7 s on 16 vCPUs (Intel Xeon).", "r²SCAN+rVV10 relaxation of a slab in our DFT code, 3 runs (54 to 222 atoms): 81 to 1,084 s each on 16 vCPUs (Intel Xeon).", "r²SCAN+rVV10 single point of a slab in our DFT code, 3 runs (54 to 222 atoms): 44 to 309 s each on 16 vCPUs (AMD EPYC, Intel Xeon)."]}